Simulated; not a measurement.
{"formula": "MnCo3Ga2", "space_group": "P-3m1", "property": "magnetic ground state among collinear orders", "method": {"name": "r²SCAN", "program": "dft", "known_error": "On metals of V to Ni other than oxides and halides in our tests, it told rightly whether a magnet has a net moment or is an antiferromagnet in 82 of 96, made strong magnets' net moments 14% too large on average, and gave moments to 13 of 22 that have no magnetic order. Its competing phases and elements may have used one too. Put on one zero, their energies agreed within 0.13 meV per atom in nine of ten, but about one magnetic run in fifty ended in another state."}, "notes": ["The moments are spins alone, and a site's is that within a sphere whose radius is about 0.4 of its atom's shortest bond.", "A label such as Co1 counts that element's sites, in the structure's order.", "r²SCAN can give a metal moments that are too large, or that the real one lacks, and can choose the wrong order."], "caution": "Some of these results are doubtful; see the notes after them.", "structure": {"cell": {"a": 4.032, "c": 9.896}, "sites": [["Mn", "2d", "1/3", "2/3", 0.1651], ["Co", "2c", 0, 0, 0.2544], ["Co", "2d", "1/3", "2/3", 0.4201], ["Co", "2d", "1/3", "2/3", 0.9176], ["Ga", "1a", 0, 0, 0], ["Ga", "1b", 0, 0, 0.5], ["Ga", "2d", "1/3", "2/3", 0.6754]], "relaxed_in": "r²SCAN", "starting_structure": "a guess, made by putting other elements into another crystal's structure, and relaxing or resizing it with learned potentials"}, "values": {"magnetic_order": "antiferromagnetic", "kind_of_order_is_decided_in_this_method": true, "net_moment_μB_per_formula_unit": 0.0, "site_moments_μB": {"Mn": [3.15, -3.15], "Co1": [0.92, -0.92], "Co2": [0.67, -0.67], "Co3": [1.03, -1.03], "Ga1": [0.08, -0.08], "Ga3": [0.04, -0.04]}, "list_of_orders": [{"order": "the ground state's order (spins opposed in none of the Co3–Mn pairs at 2.46 Å and all of the Mn–Mn pairs at 7.03 Å)", "energy_meV_per_magnetic_atom": -6.3}, {"order": "parallel spins", "energy_meV_per_magnetic_atom": 0}, {"order": "spins opposed in 1/4 of the Co3–Mn pairs at 2.46 Å and all of the Mn–Mn pairs at 7.03 Å", "energy_meV_per_magnetic_atom": 18.9}]}, "ground_state": {"method": "r²SCAN", "program": "dft", "energy_above_hull_meV_per_atom": 0}, "notes_on_the_results": {"notes": ["By their coarse meshes of k-points, the list's energies can be several meV off.", "Spins are parallel out to 2.52 Å, and opposed in all of the Co2–Co2 pairs at 2.81 Å and in none of the Co3–Co3 pairs at 2.84 Å.", "This is the lowest state found from 44 collinear starts. The list's distances and energies, per Mn or Co atom, are from rougher runs with fewer k-points, on the structure relaxed from parallel spins. With the two compared states relaxed and with the full k-points, this state lies 6.8 meV per Mn or Co atom below parallel spins. The list leaves out further states, from +26 up."]}}